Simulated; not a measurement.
{"reaction": "Ir(acac)(CO) + N2H4 → Ir(acac)(NH2)2(CO)", "what": "Oxidative addition in the gas: the metal inserts into the N–NH2 bond of N2H4.", "abbreviations": {"acac": "acetylacetonate, C5H7O2"}, "about": "One reaction of two uncharged molecules in the gas. The first is a precursor for atomic layer or chemical vapour deposition, a fragment of one or the product of its earlier exchanges, and the other a co-reactant, etchant, by-product or radical that it may meet. Such reactions run where doses overlap, and are only analogues of those on a surface. The reaction was listed by rule, so the same pair may react faster in another way, and its molecules may never have been made. Each is taken as a monomer, though some, such as BH3 and many of Al's, dimerise. Formulas show which atoms are joined, and no multiple bonds.", "method": {"program": "PySCF 2.15.1, in Gaussian basis sets with density fitting. Elements beyond Kr have scalar-relativistic core potentials, and lighter ones no relativity.", "search": "The learned potential OrbMol-v2 searched each molecule's shapes, conformers and spins. It sought the path from random guesses with the bonds half made, and by drawing the free molecules together, and followed each saddle down on both sides. Isomers of one complex are taken to interconvert freely.", "structures": "The lowest few forms of each molecule and the lowest path's saddles were relaxed in ωB97X-D3(BJ), in def2-TZVP with def2-SVP on C and H. So were that path's intermediates, and the reactants' complex and the deepest one where the potential binds them by over 34 kJ/mol, in one whole spin. That functional also gave the harmonic vibrations (by finite differences), the dipoles, the Mayer bond orders and the Hirshfeld charges, whose free atoms are spherical, spin-restricted Hartree–Fock ones.", "energies": "Single points on those structures in def2-TZVPD, with no counterpoise correction. ωB97M-V is the main method, and each molecule has the spin that is lowest in it. Open shells are unrestricted, and so is a singlet saddle, pair's complex or molecule with a partly filled d shell, where ωB97X-D3(BJ) finds that lower. Those states were tested for stability only in that functional, from which the others start. The d⁰ molecules of Cr, Ru and Os were tested too, unless a doubt says otherwise, but are taken as open shells only where all four functionals prefer that by 8 kJ/mol or more, since exact exchange favours it. Other singlet molecules are restricted and untested. r²SCAN has no exact exchange, and usually puts barriers too low. Spin–orbit coupling is left out, but for the levels of free O, OH and halogen atoms, which are from separate first-order PBE0 runs in our DFT code.", "thermal_terms": "Ideal gases at 1 bar, of rigid rotors with unscaled harmonic vibrations, each in one conformer. The entropy of modes under about 100 cm⁻¹ is damped by Grimme's formula. All the methods share these terms.", "rates": "Transition-state theory from the free reactants over each saddle, with Eckart's tunnelling. That is in series with their meeting, as hard spheres 5 Å across, and with the products' parting, by detailed balance with such a meeting (or for a single product, with its falling apart at kT/h). They're forward rates, in the limit of high pressure, with any complex in a steady state. An error of 10 kJ/mol changes one eightfold at 300 °C. The shared entropies' error can be tenfold too, and isn't in the spread."}, "known_errors": ["Against measurements on small molecules, ωB97M-V missed three of our five marks. Its reaction enthalpies are off by 7 kJ/mol on average (8%) in 27 cases with no transition metal, which passed, and by 20 (24%) in 14 with one, which missed. Its 16 rates of abstraction are off threefold on average, which passed. Its 12 other rates are off twentyfold, and their changes between like cases by 106%, which missed. The worst are its only two of transition metals: Ti(NMe2)4 with NH3 is ten million times too slow, for no known reason, and Fe(CO)4 with H2, which changes spin, 20,000 times too fast. Its 20 activation energies are off by 7 kJ/mol (42%), which missed. In that order CCSD(T), which lacks that Ti case, is off by 6%, 16%, elevenfold, eightfold and 21%. Four more cases have no calculated rate. Nearly all the rates are of silanes and germanes, and none is of Mo, W, Ru, Rh or Ir, nor of an exchange between centres, a silylation, an addition to an oxo or a transfer of O.", "In 47 random cases with a rate, most of them small, a separate search from other random starts gave one over ten times higher in 1 (2%), by 300,000 times, and over ten times lower in 2.", "DFT refines only the potential's lowest saddle for a stage, unless that fails. "], "molecules": {"Ir(acac)(CO)": {"spin": "singlet", "charges_e": ["Ir +0.11"], "dipole_D": 4.44, "symmetry_number": 1}, "N2H4": {"spin": "singlet", "reacting_bonds": ["N–N 1.42 Å, order 1.08"], "charges_e": ["N -0.23"], "dipole_D": 2.04, "symmetry_number": 2}, "Ir(acac)(NH2)2(CO)": {"spin": "singlet", "reacting_bonds": ["Ir–N 2.01 Å, order 0.93", "Ir–N 1.91 Å, order 1.20"], "charges_e": ["Ir +0.33"], "dipole_D": 1.58, "symmetry_number": 1}}, "the_parted_bond_in_the_product": "N–N 3.46 Å, order 0.07", "reaction_enthalpy_at_298_K_kJ_mol": {"ωB97M-V": -212.5, "PW6B95-D3(BJ)": -206.2, "PBE0-D3(BJ)": -212.1, "r²SCAN-D4": -242.1, "range": "35.9 kJ/mol, 16% of their mean size", "signs": "agree"}, "of_which_zero_point_kJ_mol": 0.8, "reaction_entropy_at_298_K_J_mol_K": -171.7, "ωB97M-V_reaction_free_energy_at_1_bar_kJ_mol": {"100 °C": -148.3, "200 °C": -131.2, "300 °C": -114.5, "400 °C": -98.0}, "paths": [{"whole_spin": "singlet", "tries": 372, "path": "The lowest found. A lower one may exist.", "stages": [{"imaginary_mode_cm-1": "1364i", "enthalpy_over_the_free_reactants_at_298_K_kJ_mol": {"ωB97M-V": 11.8, "PW6B95-D3(BJ)": 2.7, "PBE0-D3(BJ)": -0.8, "r²SCAN-D4": -35.3, "range": "47.1 kJ/mol, 372% of their mean size", "signs": "differ"}, "of_which_zero_point_kJ_mol": -6.2, "entropy_at_298_K_J_mol_K": -164.7, "parting": ["N–N 1.93 Å, order 0.56"], "forming": ["Ir–N 2.41 Å, order 0.40", "Ir–N 1.99 Å, order 0.85"], "charge_on_the_first_reactants_atoms_e": -0.1, "spin_on_them": 0.42, "structure_Å": "Ir 0.00 0.00 0.00; C 2.13 -0.97 3.67; H 2.76 -1.82 3.97; H 2.72 -0.04 3.73; H 1.28 -0.87 4.36; C 1.60 -1.12 2.26; O 0.86 -0.16 1.87; C 1.95 -2.25 1.51; H 2.59 -2.99 2.00; C 1.54 -2.53 0.19; C 2.00 -3.82 -0.46; H 2.56 -3.57 -1.38; H 1.12 -4.41 -0.76; H 2.63 -4.42 0.20; O 0.81 -1.81 -0.55; C -0.67 0.28 -1.67; O -1.09 0.48 -2.73; N -1.97 0.22 1.37; H -1.85 0.46 2.35; H -2.82 0.70 1.06; N -0.79 1.64 0.80; H -1.37 2.32 0.34; H -0.34 2.01 1.63"}], "lowest_complexes_found": [{"what": "the reactants' complex", "enthalpy_over_the_free_reactants_at_298_K_kJ_mol": {"ωB97M-V": -206.0, "PW6B95-D3(BJ)": -201.4, "PBE0-D3(BJ)": -210.4, "r²SCAN-D4": -215.2, "range": "13.8 kJ/mol, 7% of their mean size", "signs": "agree"}, "entropy_at_298_K_J_mol_K": -168.1, "parting": ["N–N 1.46 Å, order 1.05"], "forming": ["Ir–N 2.06 Å, order 0.67", "Ir–N 3.00 Å, order 0.04"], "charge_on_the_first_reactants_atoms_e": -0.29}]}], "rates": {"°C": [100, 200, 300, 400], "log10_rate_constant_cm3_per_molecule_and_s": {"ωB97M-V": [-16.3, -15.9, -15.6, -15.4], "PW6B95-D3(BJ)": [-15.3, -15.1, -14.9, -14.7], "PBE0-D3(BJ)": [-15.3, -15.1, -14.9, -14.8], "r²SCAN-D4": [-10.2, -11.0, -11.5, -11.8], "range": [6.1, 4.9, 4.1, 3.6]}, "ωB97M-V_log10_chance_per_collision": [-6.9, -6.6, -6.3, -6.1], "ωB97M-V_limited_at_300_°C_by": "a saddle", "ωB97M-V_tunnelling_factor_at_the_highest_saddle": [2.5, 1.8, 1.5, 1.3]}, "doubts": ["A single product has to lose its energy in collisions, so at a reactor's low pressure the rate can be far lower, or the product may fall apart in another way.", "Some of these results are doubtful; see the notes after them."], "notes_on_the_results": {"doubts": ["The singlet saddle mixes spins (⟨S²⟩ is 0.21 in ωB97M-V, for 0), so one determinant describes it poorly, and nothing was projected out."]}, "run_times": ["search over shapes, conformers and spins, with the learned potential OrbMol-v2, 3 runs (6 to 23 atoms): 16 to 112 s each on 4 vCPUs (AMD EPYC, Intel Xeon).", "ωB97X-D3(BJ) relaxations and vibrations, and single points in four functionals, in PySCF (17 atoms): 4,318 s on 8 vCPUs (AMD EPYC).", "ωB97X-D3(BJ) relaxations and vibrations, and single points in four functionals, in PySCF (6 atoms): 35 s on 4 vCPUs (AMD EPYC).", "ωB97X-D3(BJ) relaxations and vibrations, and single points in four functionals, in PySCF (23 atoms): 3,559 s on 16 vCPUs (AMD EPYC).", "search for a reaction's path, with the learned potential OrbMol-v2, 3 runs (23 atoms): 653 to 1,133 s each on 16 vCPUs (AMD EPYC, Intel Xeon).", "ωB97X-D3(BJ) saddle search and vibrations, and single points in four functionals, in PySCF (23 atoms): 6,229 s on 16 vCPUs (AMD EPYC).", "ωB97X-D3(BJ) relaxation of a complex, its vibrations, and single points in four functionals, in PySCF (23 atoms): 1,998 s on 16 vCPUs (AMD EPYC)."]}